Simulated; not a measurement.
{"property": "binding of a point defect to a dislocation", "host": "W", "host_structure": "bcc", "dislocation": "1/2⟨111⟩ edge dislocation", "burgers_vector": "1/2⟨111⟩, 2.73 Å long", "line": "⟨112⟩", "glide_plane": "{110}", "defect": "Sc in place of W", "series": ["Substitutes for W, and its vacancy, at the 1/2⟨111⟩ edge dislocation in W, by defect", "Sc in place of W at the dislocations of W, by dislocation", "Substitutional Sc at the 1/2⟨111⟩ edge dislocation in bcc elements, by host"], "definition": "The defect's energy in the perfect crystal less that at its best place found at the core, each over the same cell without it, so that a positive value means attraction. The defect is defined by the atoms added and removed, and may take any shape.", "cell": "A periodic cell of 609 atoms, 7.7 Å long along the line, has two straight dislocations of opposite sign. Each lies 24 Å from the nearest other, and the cell was strained to cancel its mean normal stresses across the line, which leaves shear stresses of up to 0.2 GPa. One dislocation takes the defect.", "method": "Plane-wave PAW DFT in our DFT code, at 0 K, with no vibrations or spin–orbit coupling. Every run has a cutoff of 330 eV (the middle of its fade, and below the program's default for many elements), with our DFT code's larger frozen core for W, and Gaussian smearing of 0.25 eV. PBEsol relaxed the structures, at its own lattice. The values in r²SCAN and RPBE are single points on those, scaled to each one's own volume. Each supercell's energy follows our DFT code's search for lower electronic states, magnetic ones included. The reference is a perfect supercell of 216 atoms with the same length along the line. Forces are under 0.02 eV/Å, with the atoms over 11 Å across the line from the defect held, on a 1×1×2 k-mesh that is shifted by a quarter step. Half-shifted meshes of 2×2×8 and 3×3×8 in the two cells, run from the same moments with no new search, change PBEsol's binding by +0.11 eV, which is added to each method's value. They also decide between places within 0.08 eV.", "search": "At the core the learned potential PET-MAD made 48 relaxations, from unlike sites and from random leaps. DFT relaxed 5 structures: the lowest of those and some sites picked for their strain or bonding. The perfect crystal was searched likewise, with 1 in DFT.", "known_errors": "This kind of calculation narrowly missed its check against measurements. r²SCAN gave 9 of 13 bindings within a factor of 1.5 (median error 18%), while H in Al, N in Fe, O in Ta and Ag in Al were 36 to 70% too weak. Differences between like cases had 13 of 16 signs right, but a median error of 53%, where 50% was allowed. That covers only the hosts Al, Fe, Ni, Cu, Ag, Ta and W. In a test with embedded-atom potentials, this cell bound a vacancy 6% more strongly in W and 2% more strongly in Fe than a cell over twice as wide. In 5 DFT repeats, a line at least half as long again changed the binding by 0.015 eV (3%) on average. In 11 random cases, a search twice as wide and from another seed changed none by over 0.03 eV (3%). On nine bindings in Al, Cu, Mo and W, eight of them in smaller cells, r²SCAN in VASP differed by 0.012 eV (2%) on average, and by at most 0.035 eV (9%). On 27 in Al, Nb and Ta it differed by 0.029 eV (4%) on average, and most for Fe, whose moments differed too: by 0.12 eV (14%) in Ta, and by 0.23 eV in Nb, where our DFT code found no binding. In 58 tests of r²SCAN, PBEsol and RPBE on small cells, these settings gave forces within 0.5% of those at 600 eV with the default cores.", "binding_energy_eV": {"PBEsol": 1.0, "r²SCAN": 1.24, "RPBE": 1.09}, "agreement": "All find attraction. They span 0.24 eV, or 22% of their mean size.", "by_place": {"about": "PBEsol's binding at each unlike place that it relaxed, on the relaxations' mesh, plus the finer meshes' change of the best place's binding. So the other rows can be 0.1 eV off.", "columns": ["x from the core's middle (Å)", "y", "the clean site's volume (% over the crystal's)", "nearest atoms", "binding (eV)"], "rows": [[0.3, 1.7, 16.7, "14 W at 2.77–3.41 Å", 1.0], [-0.7, 1.7, 16.0, "14 W at 2.77–3.41 Å", 0.97], [-4.7, -14.0, -0.1, "14 W at 2.76–3.16 Å", 0.0, "between the dislocations"], [-0.2, -2.9, -5.0, "14 W at 2.63–3.13 Å", -0.2], [-1.0, -0.6, -2.9, "10 W at 2.49–3.08 Å", -0.32]]}, "structures_in_PBEsol": {"about": "Of the main states. Atoms are given in Å from the guest, with z along the line, and at the core y normal to {110}. The crystal's nearest neighbours are 2.73 Å apart. A Löwdin charge depends on its basis, and suits only a comparison of the two places.", "clean_core": {"atoms_unlike_the_crystal's_by_common_neighbour_analysis_in_7.73_ang_of_line": {"other": 12}}, "at_the_core": {"ang_from_the_core's_middle": 1.7, "side": "away from the extra half-plane (stretched)", "clean_site's_Voronoi_volume_percent_over_the_crystal's": 16.7, "nearest_atoms": "14 W at 2.77–3.41 Å", "ang_off_its_site": 0.14, "host_atoms_that_moved_over_0.3_bonds": 0, "Lowdin_charge_e": 0.27, "moment_added_to_the_cell_muB": 0.0, "atoms": ["Sc 0.00 0.00 0.00", "W 0.38 -2.40 1.33", "W -0.43 -2.40 -1.32", "W 1.02 2.23 -1.32", "W -1.03 2.22 1.32", "W 1.28 0.02 2.67", "W -1.29 0.02 -2.67", "W 2.00 2.21 1.29", "W -2.01 2.21 -1.29", "W 3.26 0.13 0.04", "W -3.28 0.12 -0.04", "W 2.05 -2.26 -1.22", "W -2.10 -2.27 1.22", "W 2.27 0.09 -2.53", "W -2.28 0.08 2.53", "W 2.88 -2.19 1.35", "W -2.93 -2.20 -1.35"]}, "in_the_perfect_crystal": {"nearest_atoms": "14 W at 2.77–3.15 Å", "ang_off_its_site": 0.0, "host_atoms_that_moved_over_0.3_bonds": 0, "Lowdin_charge_e": 0.16, "moment_added_to_the_cell_muB": 0.0, "atoms": ["Sc 0.00 0.00 0.00", "W 0.93 0.00 2.60", "W -0.93 0.00 -2.61", "W 0.92 -2.26 -1.31", "W -0.92 2.26 1.31", "W -0.92 -2.26 1.31", "W 0.92 2.26 -1.31", "W 2.77 0.00 0.00", "W -2.77 0.00 0.00", "W -1.82 -2.23 -1.29", "W 1.82 2.23 1.29", "W 1.82 -2.23 1.29", "W -1.82 2.23 -1.29", "W -1.82 0.00 2.58", "W 1.82 0.00 -2.58"]}}, "run_times": ["PBEsol relaxation of the host alone in the dipole's cell, with a search for lower electronic states, in our DFT code (609 atoms): 160 s on one H200.", "a search of a defect's sites and shapes, with the learned potential PET-MAD, 2 runs (216 to 609 atoms): 77 to 94 s each on 16 vCPUs (AMD EPYC, Intel Xeon).", "PBEsol relaxation of the defect in the dipole's cell, with a search for lower electronic states, in our DFT code, 5 runs (609 atoms): 132 to 143 s each on one H100.", "PBEsol single point of the host alone in the dipole's cell, on a finer mesh, in our DFT code (609 atoms): 91 s on one H200.", "PBEsol single point of the defect in the dipole's cell, on a finer mesh, in our DFT code, 2 runs (609 atoms): 85 to 89 s each on one H100.", "r²SCAN single point of the defect in the dipole's cell, with a search for lower electronic states, in our DFT code (609 atoms): 207 s on one H100.", "r²SCAN single point of the host alone in the dipole's cell, with a search for lower electronic states, in our DFT code (609 atoms): 192 s on one H200.", "RPBE single point of the defect in the dipole's cell, with a search for lower electronic states, in our DFT code (609 atoms): 114 s on one H100.", "RPBE single point of the host alone in the dipole's cell, with a search for lower electronic states, in our DFT code (609 atoms): 109 s on one H200.", "PBEsol relaxation of the host alone in the perfect supercell, with a search for lower electronic states, in our DFT code (216 atoms): 879 s on 8 vCPUs (AMD EPYC).", "PBEsol relaxation of the defect in the perfect supercell, with a search for lower electronic states, in our DFT code (216 atoms): 22 s on one H100.", "PBEsol single point of the host alone in the perfect supercell, on a finer mesh, in our DFT code (216 atoms): 26 s on one H200.", "PBEsol single point of the defect in the perfect supercell, on a finer mesh, in our DFT code (216 atoms): 25 s on one H100.", "r²SCAN single point of the defect in the perfect supercell, with a search for lower electronic states, in our DFT code (216 atoms): 29 s on one H100.", "r²SCAN single point of the host alone in the perfect supercell, with a search for lower electronic states, in our DFT code (216 atoms): 1,447 s on 8 vCPUs (AMD EPYC).", "RPBE single point of the defect in the perfect supercell, with a search for lower electronic states, in our DFT code (216 atoms): 19 s on one H100.", "RPBE single point of the host alone in the perfect supercell, with a search for lower electronic states, in our DFT code (216 atoms): 934 s on 8 vCPUs (AMD EPYC)."]}